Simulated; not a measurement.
{"formula": "K2Gd4Cu4S9", "space_group": "C2/m", "property": "magnetic ground state among collinear orders", "method": {"name": "r²SCAN", "program": "dft", "known_error": "On compounds whose moments are Gd's in our tests, it told rightly whether a magnet has a net moment or is an antiferromagnet in 74 of 88, and gave a net moment to 14 of the 68 antiferromagnets. Its competing phases and elements may have used any of our builds. Put on one zero, their energies agreed within 0.13 meV per atom in nine of ten, but about one magnetic run in fifty ended in another state."}, "notes": ["The moments are spins alone, and a site's is that within a sphere whose radius is about 0.4 of its atom's shortest bond.", "A label such as Gd1 counts that element's sites, in the structure's order."], "caution": "Some of these results are doubtful; see the notes after them.", "structure": {"cell": {"a": 13.771, "b": 3.967, "c": 16, "beta": 109.73}, "sites": [["K", "4i", 0.0272, 0, 0.7687], ["Gd", "4i", 0.234, 0, 0.6047], ["Gd", "4i", 0.345, 0, 0.9463], ["Cu", "4i", 0.2465, 0, 0.2281], ["Cu", "4i", 0.4325, 0, 0.5397], ["S", "2a", 0, 0, 0], ["S", "4i", 0.1347, 0, 0.4249], ["S", "4i", 0.3016, 0, 0.1052], ["S", "4i", 0.3476, 0, 0.7788], ["S", "4i", 0.3908, 0, 0.3733]], "relaxed_in": "r²SCAN", "starting_structure": "a guess, made by putting other elements into another crystal's structure, and relaxing or resizing it with learned potentials"}, "values": {"magnetic_order": "antiferromagnetic", "kind_of_order_is_decided_in_this_method": true, "net_moment_μB_per_formula_unit": 0.0, "site_moments_μB": {"Gd1": [6.94, -6.94], "Gd2": [6.95, -6.95]}, "list_of_orders": [{"order": "the ground state's order (spins opposed in none of the Gd1–Gd1 pairs at 3.97 Å, all of the Gd2–Gd2 pairs at 4.03 Å, all of the Gd1–Gd1 pairs at 4.04 Å, all of the Gd1–Gd2 pairs at 5.15 Å, all of the Gd2–Gd2 pairs at 5.65 Å and all of the Gd1–Gd1 pairs at 6.18 Å)", "energy_meV_per_magnetic_atom": -3.1}, {"order": "spins opposed in none of the Gd1–Gd1 pairs at 3.97 Å, all of the Gd2–Gd2 pairs at 4.03 Å, all of the Gd1–Gd1 pairs at 4.04 Å, none of the Gd1–Gd2 pairs at 5.15 Å, all of the Gd2–Gd2 pairs at 5.65 Å and all of the Gd1–Gd1 pairs at 6.18 Å", "energy_meV_per_magnetic_atom": -2.7}, {"order": "spins opposed in all of the Gd1–Gd1 pairs at 3.97 Å, none of the Gd2–Gd2 pairs at 4.03 Å, half of the Gd1–Gd1 pairs at 4.04 Å, all of the Gd1–Gd2 pairs at 5.15 Å, all of the Gd2–Gd2 pairs at 5.65 Å and none of the Gd1–Gd1 pairs at 6.18 Å", "energy_meV_per_magnetic_atom": -2.6}, {"order": "parallel spins", "energy_meV_per_magnetic_atom": 0}]}, "ground_state": {"method": "r²SCAN", "program": "dft", "energy_above_hull_meV_per_atom": 7}, "notes_on_the_results": {"notes": ["By their coarse meshes of k-points, the list's energies can be several meV off.", "Spins are parallel out to 3.97 Å, and opposed in all of the Gd2–Gd2 pairs at 4.03 Å and in all of the Gd1–Gd1 pairs at 4.04 Å. The spins form alternating (1 0 −1) layers, 2.8 to 3.2 Å apart. The pairs that S bridges at over 140° are Gd–S–Gd at 5.15 Å (146°) and 5.65 Å (180°), all opposed.", "This is the lowest state found from 26 collinear starts. The list's distances and energies, per Gd, are from rougher runs with fewer k-points, on the structure relaxed from parallel spins. With the full k-points, and relaxed only where that promised a gain, this state lies 3.1 meV per Gd below parallel spins. Relaxing this order promised next to no gain, so its structure is the one to which the parallel start relaxed. The list leaves out further states, from −2.6 up.", "At its size, the gap in r²SCAN is typically 20 to 40% too narrow, by our tests, and can be under half the real one."]}}